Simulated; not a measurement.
{"formula": "Gd2GeO4(CO3)", "space_group": "P-1", "property": "orbital make-up of the electronic states", "method": {"name": "r²SCAN, with Löwdin's projections of the states", "program": "our DFT code", "known_error": "In our tests on 61 crystals, our DFT code and VASP agreed within 0.05 eV on a centre and 1 point on a share nine times in ten, but another choice of orbitals often changes a share by 10 to 60% of itself, and typically moves a centre by 0.1 eV, or by 0.3 for an early metal's d and 0.7 for a metal's p."}, "notes": ["Our DFT code projects the states on free atoms' orbitals, made orthogonal by Löwdin's method, and our own script averages over energy, so counts and shares are approximate.", "A shell's centre is the mean energy of the middle 80% of its filled states, over all its element's atoms, and its marks are the means around their 10% and 90% points. Its count includes its share of the bonds, so a formally empty shell has one too.", "What a shell has below the lowest energy that is counted, as in the 2s bands of N, O and F, is left out, so its count can be short.", "r²SCAN puts Gd's filled 4f states about 3 eV too high, and its empty ones too low.", "Energies are from the valence-band top, and states are counted down to −12 eV, or −17 for Ge 4s. A shell may have gaps between its marks, so its centre is a mean and needn't be a level. Weight in a distant band can pull a mark far out, and the centre too.", "The shares of the highest filled and the lowest empty state are means over any states that are degenerate with them. Those within 0.3 eV can differ, since a flatter band nearby can outweigh that state.", "The rest of the states lies in shells that aren't named, such as most elements' outer s, or in no orbital, as between the atoms. Most metals' empty p shells aren't projected on, so their neighbours' counts and shares take in part of that weight.", "The d shell of Gd is wide enough to take in part of the neighbours' states, so its weight in the filled states can be too high.", "These states are calculated without spin–orbit coupling, which would split Gd 4f.", "The remaining notes are on the crystal's structure and ground state.", "The gap in r²SCAN is typically 20 to 30% too narrow, by our tests.", "r²SCAN can choose the wrong magnetic order, or give one to a crystal that really has none."], "values": {"filled_shells": {"Gd 5d": {"electrons_per_atom": 1.1, "centre_eV": -3.28, "lower_mark_eV": -6.8, "upper_mark_eV": -1.4}, "Gd 4f": {"electrons_per_atom": 7.1, "centre_eV": -2.71, "lower_mark_eV": -3.0, "upper_mark_eV": -2.1}, "Ge 4s": {"electrons_per_atom": 0.5, "centre_eV": -6.93, "lower_mark_eV": -7.3, "upper_mark_eV": -5.9}, "Ge 4p": {"electrons_per_atom": 1.0, "centre_eV": -4.14, "lower_mark_eV": -4.7, "upper_mark_eV": -2.8}, "C 2p": {"electrons_per_atom": 1.4, "centre_eV": -6.01, "lower_mark_eV": -6.5, "upper_mark_eV": -4.9}, "O 2p": {"electrons_per_atom": 4.9, "centre_eV": -2.68, "lower_mark_eV": -6.4, "upper_mark_eV": -0.8}}, "shares_within_0.3_eV_of_the_valence_band_top_percent": {"O 2p": 95, "Gd 5d": 2, "Gd 4f": 1, "the rest": 1}, "shares_within_0.3_eV_of_the_conduction_band_bottom_percent": {"Gd 4f": 97, "Gd 5d": 1, "O 2p": 1, "the rest": 1}, "shares_of_the_highest_filled_state_percent": {"O 2p": 97, "Gd 5d": 1, "Gd 4f": 1, "the rest": 1}, "shares_of_the_lowest_empty_state_percent": {"Gd 4f": 96, "Gd 5d": 2, "the rest": 1}}, "structure": {"cell": {"a": 6.635, "b": 6.755, "c": 6.827, "alpha": 96.85, "beta": 116.13, "gamma": 92.39}, "sites": [["Gd", "2i", 0.2432, 0.3304, 0.3143], ["Gd", "2i", 0.2508, 0.0877, 0.7984], ["Ge", "2i", 0.2388, 0.8398, 0.2576], ["C", "2i", 0.3059, 0.5896, 0.7696], ["O", "2i", 0.0326, 0.2524, 0.9447], ["O", "2i", 0.1612, 0.7142, 0.7551], ["O", "2i", 0.1626, 0.0244, 0.4156], ["O", "2i", 0.2356, 0.4064, 0.6692], ["O", "2i", 0.3783, 0.6613, 0.4144], ["O", "2i", 0.3929, 0.9788, 0.1595], ["O", "2i", 0.4823, 0.3549, 0.1222]], "relaxed_in": "r²SCAN", "starting_structure": "a guess, made by putting other elements into another crystal's structure, and relaxing or resizing it with learned potentials"}, "ground_state": {"method": "r²SCAN", "program": "our DFT code", "energy_above_hull_meV_per_atom": 0, "magnetic_order": "antiferromagnetic"}, "run_times": {"this_property": ["Our DFT code, r²SCAN single point with density of states (22 atoms, 80 k-points, 810-point k-mesh for the density of states, spin-polarised): 4.5 min on 16 vCPUs (AMD EPYC)."]}}